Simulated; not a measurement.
{"property": "how strain changes a point defect's energies", "host": "wurtzite GaN", "formula": "GaN", "defect": "an interstitial Li", "symbol": "Li_i", "method": "Plane-wave PAW DFT, in a supercell of 156 sites with one k-point away from Γ, Gaussian smearing of 0.01 eV and no symmetry, at 0 K and without vibrations, dispersion or spin–orbit coupling. Each charge starts from its own lowest site, structure and spin, which a search of many sites, rebonded shapes and random moves had found in r²SCAN and HSE06, without strain and with an older build. HSE06 relaxed the atoms to 0.005 eV/Å without strain, and to 0.01 at each strain of the series. DD-r²SCAN and r²SCAN each moved the atoms again, without strain. Each method has its own lattice and elastic constants, and its cutoff's middle is 510 eV in HSE06, 570 eV in DD-r²SCAN and 570 eV in r²SCAN. DD-r²SCAN is a dielectric-dependent global hybrid on r²SCAN, whose 18.4% of exact exchange is the inverse of r²SCAN's optical permittivity. G₀W₀ gives only the slope of the host's gap, on r²SCAN's orbitals and lattice and among 6×6×2 k-points, and warned that its gap or screening isn't converged. Each relaxed cell was searched for lower electronic states. A strained one starts from the unstrained structure and magnetic order, so another form may come lower under strain. Dipoles come from the stress less the perfect supercell's, averaged over the defect's own symmetry. Charged formation energies have Kumagai and Oba's correction, with r²SCAN's static permittivity and its slope in the strain. Their dipoles take the band edge's own slope, in place of the program's estimated offset.", "known_error": "Against measurements, and as a share of their mean size, HSE06 missed the volumes of 12 dopants in Si, Ge, GaAs and diamond by 20% on average, the pressure shifts of 16 levels in Si, Ge, GaAs and InP by 19%, and the traceless dipoles of 6 defects in Si and diamond by 26%, with every clear sign right. Most of those levels' shifts are largely the band's own. No other host was checked, and so no oxide or nitride.", "definitions": "Strain and stress are positive in tension. The conventional cell's a lies along x and its b in the plane of x and y, and tensors are listed as xx, yy, zz, yz, xz and xy. The elastic dipole is minus the formation energy's slope in the strain, with the atoms' chemical potentials fixed. The relaxation volume is that energy's slope in the pressure, where 1 Å³ is 6.24 meV/GPa. It's the crystal's change of volume at a fixed number of sites. An atom's listed neighbours are only its nearest, and may leave out bonds that are over about a tenth longer. A charged defect's values depend on where its electrons go, and have the Fermi level tied to the valence band's top unless they name the conduction band. Where a strain splits either edge, dipoles and slopes take its mean, while the series takes the highest valence state and the lowest conduction one. Under biaxial strain the crystal is a film on the named plane with a free face, and under uniaxial stress a bar along the named direction with free sides, both by linear elasticity. The values hold only for the printed form and its copies under the host's symmetry. Any form on an unlike site or along an unlike bond (basal instead of along c, or the reverse) wasn't strained, though it can lie close in energy and have slopes of the other sign.", "notes": [], "host_crystal": {"space_group": "P6_3mc", "a_b_c_Å": {"HSE06": [3.185, 3.185, 5.178], "DD-r²SCAN": [3.171, 3.171, 5.157], "r²SCAN": [3.184, 3.184, 5.184]}, "volume_per_atom_Å3": {"HSE06": 11.37, "DD-r²SCAN": 11.23, "r²SCAN": 11.38}, "bulk_modulus_GPa": {"HSE06": 199, "DD-r²SCAN": 209, "r²SCAN": 196}, "elastic_constants_in_HSE06_GPa": {"C11": 368, "C12": 134, "C13": 96, "C33": 402, "C44": 101, "C66": 117}, "band_gap_eV": {"HSE06": 3.22, "DD-r²SCAN": 3.81, "r²SCAN": 2.37}, "gap_under_pressure_meV_per_GPa": {"HSE06": 38.6, "DD-r²SCAN": 37.6, "r²SCAN": 35.7, "G₀W₀": 46.2}, "dipole_to_add_per_unit_charge_for_the_conduction_band_in_HSE06_eV": [5.9, 5.9, 11.2, 0.0, 0.0, 0.0]}, "states": [{"charge": 1, "net_spin_μB": 0, "structure_in_HSE06": {"point_group_within_0.1_Å": "3m", "in_words": "One Li lies between the sites, with 3 N at 1.94 Å and 6 Ga at 2.32 to 2.39 Å.", "nearest_atoms_Å": ["Li 0.00 0.00 0.00", "N -1.56 0.90 0.72", "N 1.56 0.90 0.72", "N 0.00 -1.80 0.72", "Ga -1.67 0.97 -1.28", "Ga 1.68 0.97 -1.28", "Ga 0.00 -1.94 -1.28", "Ga -1.66 -0.96 1.44", "Ga 1.66 -0.96 1.44", "Ga 0.00 1.91 1.44"]}, "Bader_charges_and_volumes_in_HSE06": "Li +0.85 e and 2.5 Å³; the perfect host's Ga +1.69 e and 9.1 Å³; the perfect host's N -1.69 e and 13.7 Å³", "elastic_dipole_eV": {"HSE06": [7.1, 7.1, 4.0, 0.0, 0.0, 0.0], "DD-r²SCAN": [7.4, 7.4, 4.0, 0.0, 0.0, 0.0], "r²SCAN": [7.6, 7.6, 4.3, 0.0, 0.0, 0.0]}, "relaxation_volume_Å3": {"HSE06": 4.9, "DD-r²SCAN": 4.8, "r²SCAN": 5.3}, "relaxation_volume_with_the_Fermi_level_at_the_conduction_band_Å3": {"HSE06": 11.1, "DD-r²SCAN": 10.9, "r²SCAN": 11.0}, "slopes_of_the_formation_energy": {"meV_per_%_of_biaxial_strain": {"(0 0 1)": {"HSE06": -123, "DD-r²SCAN": -129, "r²SCAN": -133}}, "meV_per_%_of_strain_under_uniaxial_stress": {"[1 0 0]": {"HSE06": -42, "DD-r²SCAN": -43, "r²SCAN": -45}}}}], "agreement_of_the_methods": "Each of the defect's volumes and slopes has 3 methods. Of the 4 that aren't close to zero, they agree on every sign, and their range is a median 7% of the largest size.", "series_in_HSE06": {"hydrostatic_pressure": {"volume_change_%": [-1.5, 0.0, 1.5], "pressure_GPa": [3.09, 0.0, -2.88], "band_gap_eV": [3.341, 3.225, 3.11], "charge_+1": {"change_in_formation_energy_meV": [92, 0, -89], "the_same_at_the_conduction_band_meV": [208, 0, -204], "mean_distance_from_Li_to_its_3_nearest_N_Å": [1.937, 1.942, 1.948]}}, "biaxial_strain_on_(0 0 1)": {"strain_%": [-2.0, -1.0, 0.0, 1.0, 2.0], "stress_GPa": [-9.77, -4.71, 0.0, 4.37, 8.4], "volume_change_per_unit_strain": 1.52, "band_gap_eV": [3.321, 3.282, 3.225, 3.094, 2.944], "rise_of_the_valence_top_beyond_its_mean_slope_meV": [15, 4, 0, 62, 137], "charge_+1": {"change_in_formation_energy_meV": [267, 128, 0, -60, -104], "the_same_at_the_conduction_band_meV": [363, 185, 0, -191, -385], "mean_distance_from_Li_to_its_3_nearest_N_Å": [1.908, 1.926, 1.942, 1.96, 1.977]}}, "uniaxial_stress_along_[1 0 0]": {"strain_%": [-1.0, 0.0, 1.0], "stress_GPa": [-3.15, 0.0, 3.02], "volume_change_per_unit_strain": 0.52, "band_gap_eV": [3.206, 3.225, 3.166], "rise_of_the_valence_top_beyond_its_mean_slope_meV": [39, 0, 36], "charge_+1": {"change_in_formation_energy_meV": [81, 0, -6], "the_same_at_the_conduction_band_meV": [62, 0, -65], "mean_distance_from_Li_to_its_3_nearest_N_Å": [1.937, 1.942, 1.948]}}}, "run_times": ["HSE06 relaxation and search for lower states of the perfect supercell, in the DFT code (156 atoms): 30 s on one H200.", "HSE06 relaxation and search for lower states, in the DFT code (157 atoms): 39 s on one H200.", "HSE06 relaxations and searches for lower states under strain of the perfect supercell, in the DFT code, 3 runs (156 atoms): 46 to 88 s each on one H200.", "HSE06 relaxations and searches for lower states under strain, in the DFT code (157 atoms): 173 s on one H200.", "DD-r²SCAN relaxation and search for lower states of the perfect supercell, in the DFT code (156 atoms): 40 s on one H200.", "DD-r²SCAN relaxation and search for lower states, in the DFT code (157 atoms): 42 s on one H200.", "r²SCAN relaxation and search for lower states of the perfect supercell, in the DFT code (156 atoms): 181 s on 8 vCPUs (AMD EPYC).", "r²SCAN relaxation and search for lower states, in the DFT code (157 atoms): 154 s on 8 vCPUs (AMD EPYC)."]}